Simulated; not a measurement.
{"series": "Adsorption of Pt(MeCp)Me3 on layered materials", "what_changes": "the material", "about": "These values are gathered from the members' own records, and the series may have further members that aren't given here. A pair of members is compared in the methods that have both. The methods disagree on it if two put it in opposite orders, each by more than any stated margin, and it's otherwise too close to tell if one is within that margin. Signs are counted likewise. A percentage is null where the mean size is within the margin. Agreement between methods doesn't show that they're right.", "quantities": [{"quantity": "adsorption energy, in eV", "methods_and_checks": ["Plane-wave PAW DFT, with one adsorbate in a periodic slab's cell. A learned potential proposed the poses, r²SCAN+rVV10 relaxed the best, and the other functionals took its lowest structure, which they relaxed again on metals and left as it was elsewhere, so another form may be lower in them. Each value is for the lowest structure found in which the adsorbate stays whole, counted from the clean slab and the free adsorbate, and is negative for binding. A member that reacted in every start, or in effect in its lowest structure, is missing. Reactions weren't searched for and no barrier was calculated, so a member with no remark on a lower product may be only metastable too. Members can also differ in their cell, as each one's coverage shows, and unlike surfaces in their slab's thickness and in how fully they're ended."], "members": [{"member": "a free sheet of graphene", "note": "0.8 per nm²; no bond to the surface; its class is unchecked against measurements", "r²SCAN+rVV10": -0.54, "rev-vdW-DF2": -0.52, "RPBE-D3": -0.56}, {"member": "a free monolayer of MoS₂", "note": "0.7 per nm²; no bond to the surface; its class is unchecked against measurements", "r²SCAN+rVV10": -0.56, "rev-vdW-DF2": -0.54, "RPBE-D3": -0.66, "HSE06-D3": -0.85, "ωB97M-V": -0.7}, {"member": "a free monolayer of WS₂", "note": "0.7 per nm²; no bond to the surface; its class is unchecked against measurements", "r²SCAN+rVV10": -0.56, "rev-vdW-DF2": -0.54, "RPBE-D3": -0.69, "HSE06-D3": -0.89, "ωB97M-V": -0.7}, {"member": "a free monolayer of WSe₂", "note": "0.7 per nm²; no bond to the surface; its class is unchecked against measurements", "r²SCAN+rVV10": -0.56, "rev-vdW-DF2": -0.52, "RPBE-D3": -0.71, "HSE06-D3": -0.92, "ωB97M-V": -0.7}], "agreement": {"margin": 0.05, "all methods": {"on_each_member's_sign": {"agree": 4, "disagree": 0}, "on_each_pair's_order": {"agree": 0, "disagree": 0, "too_close_to_tell": 6}}, "rev-vdW-DF2 against r²SCAN+rVV10": {"on_each_member's_sign": {"agree": 4, "disagree": 0}, "on_each_pair's_order": {"agree": 0, "disagree": 0, "too_close_to_tell": 6}, "mean_difference": 0.025, "mean_absolute_difference_as_percent_of_the_mean_size": 4.5, "mean_absolute_difference_in_changes_between_members_as_percent_of_their_mean_size": null}, "RPBE-D3 against r²SCAN+rVV10": {"on_each_member's_sign": {"agree": 4, "disagree": 0}, "on_each_pair's_order": {"agree": 0, "disagree": 0, "too_close_to_tell": 6}, "mean_difference": -0.1, "mean_absolute_difference_as_percent_of_the_mean_size": 18.0, "mean_absolute_difference_in_changes_between_members_as_percent_of_their_mean_size": null}, "HSE06-D3 against r²SCAN+rVV10": {"on_each_member's_sign": {"agree": 3, "disagree": 0}, "on_each_pair's_order": {"agree": 0, "disagree": 0, "too_close_to_tell": 3}, "mean_difference": -0.327, "mean_absolute_difference_as_percent_of_the_mean_size": 58.3, "mean_absolute_difference_in_changes_between_members_as_percent_of_their_mean_size": null}, "ωB97M-V against r²SCAN+rVV10": {"on_each_member's_sign": {"agree": 3, "disagree": 0}, "on_each_pair's_order": {"agree": 0, "disagree": 0, "too_close_to_tell": 3}, "mean_difference": -0.14, "mean_absolute_difference_as_percent_of_the_mean_size": 25.0, "mean_absolute_difference_in_changes_between_members_as_percent_of_their_mean_size": null}}}]}